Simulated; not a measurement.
{"property": "nucleation of a metal on a surface: a small cluster, flat against heaped", "metal": "Ti", "atoms": 6, "substrate": "a free monolayer of MoS₂, with one top S in 16 missing", "series": ["Ti clusters on a free monolayer of MoS₂, with one top S in 16 missing, by the number of atoms", "Clusters of 6 atoms on a free monolayer of MoS₂, with one top S in 16 missing, by the metal", "Clusters of 6 Ti atoms, by the substrate"], "slab": "The sheet has the bulk crystal's lattice, and one atom is held so that it can't drift. Its cell has 47 atoms.", "method": "Plane-wave PAW DFT, with a dipole correction, a 2×2 k-mesh and 0.03 eV of Gaussian smearing, from which the energies are extrapolated to none. r²SCAN+rVV10 (cutoff 450 eV) chose the structures. PBEsol (420 eV) and rev-vdW-DF2 (420 eV) relaxed those again wherever they give a value, with no wider search. All are on r²SCAN+rVV10's lattice. HSE06+D3(BJ) (420 eV) gives single points on r²SCAN+rVV10's structures. In the DFT code each final energy had a search for lower electronic states with collinear spins, which doesn't try every magnetic order. There is no spin–orbit, zero-point or thermal term, and no vibrations were calculated. The free atom is in each method's lowest state, which needn't be the real atom's.", "search": "The learned potentials PET-MAD-S v1.6.0 and PET-OMat-S v1.0.0 (with D3) and a third one relaxed 490 random, grown and altered starts, and any that split or came within 4.3 Å of its periodic image was dropped. r²SCAN+rVV10 at 450 eV on a 1×1 k-mesh shifted off Γ began to relax 26 of their low structures, and went on with 9, of which 4 had the full settings. A potential also chose some of the relaxations' steps, but every structure here ends on DFT's own forces (at most 0.06 eV/Å, or 0.08 in the other relaxed methods).", "definitions": "A cluster is heaped if an atom sits on top of others, or stands over 1.2 Å above one and clearly further from the slab, so an upright one counts. Any other is called flat, and can be tilted, puckered or even three-dimensional. Either may be a saddle. One under which a bond of the slab has parted counts apart, as reacted. Reactions, alloying and defects weren't searched for. But for their difference, the energies are of the lower of flat and heaped, and a positive binding is a gain.", "known_errors": "This method missed our own marks against measurements. In r²SCAN+rVV10, dimers' binding on metals had a median error of 47% (0.09 eV; always guessing the measured median gives 34%), too strong in 6 of 14, with the right sign in 10 of 11 changes over 0.1 eV. Lone atoms' binding, nearly all on metals, had a median error of 26% (0.53 eV; always guessing the measured median gives 15%), too strong in 21 of 26, with the right sign in 48 of 62 changes over 0.1 eV. Whether the flat cluster of six is the lower gave the observed wetting in 50 of 59 pairs, and wrongly said 'wets' in 9 and 'does not wet' in 0, while guessing that metals alone are wetted gets 50. No nitride, silica or passivated face was among these. A search of twice the effort from another seed, on 25 random pairs of this sort, ended over 0.1 eV lower for 8 of 129 structures and as much higher for 1 (by at most 1.2 eV, or 11% of that one's binding against free atoms). It found 6 forms that the first hadn't, and missed 3. With a denser mesh (and a metal one layer thicker) or a wider sheet, the binding per atom of 12 clusters of four against free atoms moved by at most 0.09 eV (2%). Heaped less flat moved by at most 0.11 eV (10% of its mean size), but for one case whose new search missed the lowest heap, by 2.0 eV.", "doubts": ["The lone adatom sits in the cell's one vacancy, so a binding against lone adatoms or smaller clusters sets one cluster on one vacancy against parts that each have their own. It's far weaker than the binding of an atom that arrives over the perfect sheet, and a negative value doesn't mean that the atoms repel.", "Some of these results are doubtful; see the notes after them."], "note": "Its flat form's atoms differ in height by 1.2 Å, so that form isn't a level layer.", "energies_eV": {"heaped less flat, for the whole cluster (positive if flat is lower)": {"r²SCAN+rVV10": 0.09, "PBEsol": 0.28, "rev-vdW-DF2": 0.17, "HSE06+D3(BJ)": 0.0}, "binding per atom, against lone adatoms": {"r²SCAN+rVV10": -1.32, "PBEsol": -1.12, "rev-vdW-DF2": -1.19, "HSE06+D3(BJ)": -1.65}, "binding of the last atom, against a lone adatom": {"r²SCAN+rVV10": -1.35, "PBEsol": -1.04, "rev-vdW-DF2": -1.18}, "energy per atom over the bulk metal": {"r²SCAN+rVV10": 1.02, "PBEsol": 1.0, "rev-vdW-DF2": 1.02}, "binding per atom, against free atoms": {"r²SCAN+rVV10": 3.85, "PBEsol": 4.83, "rev-vdW-DF2": 4.36, "HSE06+D3(BJ)": 3.76}, "binding against two clusters, of 4 and 2 atoms": {"r²SCAN+rVV10": -0.66, "PBEsol": 0.01, "rev-vdW-DF2": -0.22, "HSE06+D3(BJ)": -1.4}, "binding against two clusters, of 3 and 3 atoms": {"r²SCAN+rVV10": -0.16, "PBEsol": 1.03, "rev-vdW-DF2": 0.77}}, "agreement_on_the_sign": {"heaped less flat, for the whole cluster (positive if flat is lower)": "too close to tell, as a value is within 0.05 eV of zero", "binding per atom, against lone adatoms": "all 4 methods agree"}, "reacted_over_the_lowest_intact_in_r²SCAN+rVV10_eV": -4.63, "structures_in_r²SCAN+rVV10": {"surface_cell_ang": [[12.69, 0.0], [-6.35, 10.99]], "flat": {"shape": "three-dimensional", "raised_atoms": 0, "distances_between_neighbours_ang": [2.46, 2.51, 2.65, 2.7, 2.82, 2.88, 2.9, 2.95, 3.18], "each_atom's_nearest_in_the_slab_ang": ["S 2.55, Mo 2.57, S 2.57", "S 2.33, S 2.58", "S 2.28, S 2.54", "S 2.28, S 2.36, S 2.42", "S 2.29, S 2.31, S 2.55", "S 2.29, S 2.30, S 2.54"], "heights_over_the_clean_slab's_highest_atom_but_H_ang": [0.39, 1.5, 1.54, 1.45, 1.46, 1.46], "largest_move_of_a_slab_atom_but_H_ang": 0.28, "bader_charge_e": 4.65, "atoms'_Hirshfeld_moments_muB": [1.0, 0.7, 0.8, -0.8, 0.8, -0.8], "moment_of_the_cell_muB": 2.0, "highest_filled_and_lowest_empty_level_on_the_mesh_from_the_vacuum_eV": [-3.69, -3.38], "binding_within_the_cluster_lifted_off_and_frozen_eV": 9.45, "binding_of_that_frozen_cluster_to_the_slab_eV": 13.66, "distance_to_its_periodic_image_ang": 6.4, "atoms_from_its_middle_ang": ["Ti 0.79 -3.22 -0.91", "Ti 2.07 -1.44 0.20", "Ti -0.58 -1.46 0.24", "Ti 0.67 1.16 0.15", "Ti -2.15 1.31 0.16", "Ti -0.80 3.64 0.16"], "nearest_slab_atoms_ang": ["S -0.77 0.19 -1.33", "S -2.52 3.07 -1.24", "S 0.91 3.04 -1.25", "S 2.37 0.29 -1.33", "S -2.26 -2.54 -1.32", "S -0.79 5.70 -1.33", "S -3.92 0.27 -1.33", "S 2.31 -5.20 -1.43", "Mo 0.80 -4.43 -3.18", "S -0.74 -5.22 -1.46", "S 3.87 -2.52 -1.30", "Mo 2.33 -1.63 -2.91", "Mo -0.74 -1.64 -2.94", "Mo -0.79 3.86 -2.94", "Mo -2.35 1.18 -2.95", "Mo 0.76 1.19 -2.97"]}, "heaped": {"shape": "three-dimensional", "raised_atoms": 1, "distances_between_neighbours_ang": [2.56, 2.59, 2.63, 2.74, 2.8, 2.8, 2.82, 2.95, 2.98], "each_atom's_nearest_in_the_slab_ang": ["S 2.40", "S 2.30, S 2.30, S 2.58", "S 2.31, S 2.32, S 2.53", "S 2.33, S 2.34, S 2.43", "S 2.50, S 2.56, Mo 2.64, Mo 2.70, S 2.72", "S 2.36, S 2.55"], "heights_over_the_clean_slab's_highest_atom_but_H_ang": [2.54, 1.55, 1.49, 1.56, 0.44, 1.51], "largest_move_of_a_slab_atom_but_H_ang": 0.58, "bader_charge_e": 4.54, "atoms'_Hirshfeld_moments_muB": [1.3, 1.1, -0.5, 0.4, 0.5, 1.0], "moment_of_the_cell_muB": 4.0, "highest_filled_and_lowest_empty_level_on_the_mesh_from_the_vacuum_eV": [-3.66, -3.3], "binding_within_the_cluster_lifted_off_and_frozen_eV": 9.95, "binding_of_that_frozen_cluster_to_the_slab_eV": 13.07, "distance_to_its_periodic_image_ang": 6.9, "atoms_from_its_middle_ang": ["Ti 0.24 -1.09 1.02", "Ti 0.74 3.46 0.03", "Ti 2.00 1.02 -0.03", "Ti -0.80 1.12 0.05", "Ti -0.13 -2.94 -1.07", "Ti -2.05 -1.58 0.00"], "nearest_slab_atoms_ang": ["S 2.47 2.86 -1.36", "S -0.96 2.92 -1.42", "S 0.54 -0.31 -1.23", "S -2.43 0.21 -1.49", "S 2.31 -2.67 -1.54", "S 3.86 0.13 -1.49", "S -3.88 -2.63 -1.44", "S 0.74 -5.30 -1.53", "S 0.76 5.57 -1.45", "Mo 0.80 -1.70 -3.20", "Mo -0.81 -4.47 -3.20", "Mo -2.29 -1.72 -3.02", "Mo 2.29 1.07 -3.09", "Mo 0.77 3.74 -3.06", "Mo -0.75 1.06 -3.09", "S -2.32 -5.31 -1.51"]}, "reacted": {"shape": "three-dimensional", "distances_between_neighbours_ang": [2.61, 2.67, 2.77, 2.78, 2.94, 3.04, 3.04, 3.45, 3.53], "each_atom's_nearest_in_the_slab_ang": ["S 2.33, S 2.38, S 2.49", "S 2.36, S 2.44, S 2.51, Mo 2.64", "S 2.44, S 2.47, S 2.54, Mo 2.63, Mo 2.69", "Mo 2.49, S 2.51, Mo 2.67, S 2.71, S 2.75", "S 2.29, S 2.31, S 2.45", "S 2.35, S 2.39, S 2.56"], "heights_over_the_clean_slab's_highest_atom_but_H_ang": [1.46, 0.44, 0.29, 0.2, 1.28, 2.41], "slab_bonds_parted": {"Mo–S": 6}, "largest_move_of_a_slab_atom_but_H_ang": 2.86, "bader_charge_e": 6.99, "atoms'_Hirshfeld_moments_muB": [0.9, 0.1, -0.2, -0.2, 1.1, 0.8], "moment_of_the_cell_muB": 2.0, "highest_filled_and_lowest_empty_level_on_the_mesh_from_the_vacuum_eV": [-4.09, -3.82], "distance_to_its_periodic_image_ang": 7.3, "atoms_from_its_middle_ang": ["Ti -2.28 -0.23 0.45", "Ti -1.00 -2.26 -0.58", "Ti 0.81 0.77 -0.72", "Ti -0.90 3.28 -0.82", "Ti 3.10 -0.79 0.27", "Ti 0.27 -0.77 1.40"], "nearest_slab_atoms_ang": ["S 1.26 -1.65 -0.79", "S 3.31 1.09 -1.06", "S -2.76 1.30 -1.24", "S -1.63 -2.10 1.77", "S -0.59 1.45 1.16", "S 5.00 -1.65 -1.01", "Mo -1.21 1.96 -2.91", "S 0.19 -4.41 -1.10", "S 1.58 3.63 -1.07", "Mo 1.80 1.97 -2.85", "Mo -1.34 -3.59 -2.83", "Mo 0.24 4.71 -2.75", "Mo 0.28 -0.79 -2.85", "S -4.33 -1.58 -0.99", "S -2.87 -4.37 -1.09", "Mo 3.43 -0.74 -2.66", "Mo -2.87 4.69 -2.65", "Mo -2.77 -0.72 -2.62", "S 0.21 6.46 -1.09"]}}, "states_in_HSE06+D3(BJ)": {"flat": {"moment_of_the_cell_muB": 2.0, "highest_filled_and_lowest_empty_level_on_the_mesh_from_the_vacuum_eV": [-3.73, -3.15]}, "heaped": {"moment_of_the_cell_muB": 4.0, "highest_filled_and_lowest_empty_level_on_the_mesh_from_the_vacuum_eV": [-3.76, -3.03]}, "clean slab": {"band_edges_from_the_vacuum_on_a_3x3_mesh_through_Gamma_eV": [-6.25, -4.62]}, "D3's_part_of_heaped_less_flat_which_can_jump_with_coordination_eV": 0.13}, "lone_adatom": {"binding_against_the_free_atom_eV": {"r²SCAN+rVV10": 5.17, "PBEsol": 5.94, "rev-vdW-DF2": 5.55, "HSE06+D3(BJ)": 5.42}, "in_r²SCAN+rVV10": {"each_atom's_nearest_in_the_slab_ang": ["Mo 2.54, Mo 2.54, S 2.65, S 2.65, Mo 2.86"], "heights_over_the_clean_slab's_highest_atom_but_H_ang": [0.22], "largest_move_of_a_slab_atom_but_H_ang": 0.19, "bader_charge_e": 1.2, "atoms'_Hirshfeld_moments_muB": [0.0], "moment_of_the_cell_muB": 0.0, "highest_filled_and_lowest_empty_level_on_the_mesh_from_the_vacuum_eV": [-5.27, -3.99]}}, "free_atom's_unpaired_electrons": {"r²SCAN+rVV10": 4.0, "PBEsol": 4.0, "rev-vdW-DF2": 3.5, "HSE06+D3(BJ)": 2.0}, "bulk_metal_cohesive_energy_eV": {"r²SCAN+rVV10": 4.87, "PBEsol": 5.82, "rev-vdW-DF2": 5.38}, "clean_slab_in_r²SCAN+rVV10": {"band_edges_from_the_vacuum_on_a_3x3_mesh_through_Gamma_eV": [-6.02, -4.85]}, "other_runs": "Those of the lone adatom, the clean slab and the other references are in this pair's record of two atoms, and each smaller cluster's in its own.", "notes_on_the_results": {"doubts": ["With 2, 4, 5 and 6 Ti a reacted structure lies lower in r²SCAN+rVV10, so the intact ones that the energies use are only metastable."]}, "run_times": ["relaxations with a learned potential, and not DFT, 5 runs (53 atoms): 1 to 31 s each on one shared H100.", "search for a cluster's structures on the learned potential PET-MAD-S v1.6.0 (53 atoms): 248 s on 8 vCPUs (AMD EPYC).", "search for a cluster's structures on the learned potential PET-OMat-S v1.0.0 (53 atoms): 202 s on 8 vCPUs (AMD EPYC).", "r²SCAN+rVV10 points of a first look at a cluster, in the DFT code, 8 runs (53 atoms): 108 to 252 s each on 8 vCPUs (AMD EPYC, AMD EPYC 9755, Intel Xeon).", "r²SCAN+rVV10 points of a first look at a cluster (first steps chosen on PET-MAD-S v1.6.0, corrected to them), in the DFT code, 10 runs (53 atoms): 128 to 432 s each on 8 vCPUs (AMD EPYC, Intel Xeon).", "r²SCAN+rVV10 points of a first look at a cluster (first steps chosen on PET-OMat-S v1.0.0, corrected to them), in the DFT code, 8 runs (53 atoms): 120 to 471 s each on 8 vCPUs (AMD EPYC, Intel Xeon).", "r²SCAN+rVV10 points that relax a cluster, in the DFT code, 3 runs (53 atoms): 270 to 567 s each on 8 vCPUs (AMD EPYC, Intel Xeon).", "r²SCAN+rVV10 points that relax a cluster (first steps chosen on PET-MAD-S v1.6.0, corrected to them), in the DFT code, 3 runs (53 atoms): 222 to 259 s each on 8 vCPUs (AMD EPYC).", "r²SCAN+rVV10 points that relax a cluster (first steps chosen on PET-OMat-S v1.0.0, corrected to them), in the DFT code, 3 runs (53 atoms): 87 to 310 s each on 8 vCPUs (AMD EPYC, Intel Xeon).", "r²SCAN+rVV10 points that relax a cluster, with the search for lower states, in the DFT code, 2 runs (53 atoms): 1,148 to 1,378 s each on 16 vCPUs (AMD EPYC).", "r²SCAN+rVV10 points that relax a cluster, with the search for lower states (first steps chosen on PET-MAD-S v1.6.0, corrected to them), in the DFT code (53 atoms): 1,509 s on 16 vCPUs (AMD EPYC).", "r²SCAN+rVV10 points that relax a cluster, with the search for lower states (first steps chosen on PET-OMat-S v1.0.0, corrected to them), in the DFT code (53 atoms): 526 s on 16 vCPUs (AMD EPYC).", "PBEsol points that relax a cluster, with the search for lower states, in the DFT code, 2 runs (53 atoms): 437 to 468 s each on 16 vCPUs (AMD EPYC, Intel Xeon).", "rev-vdW-DF2 points that relax a cluster, with the search for lower states, in the DFT code, 2 runs (53 atoms): 226 to 599 s each on 16 vCPUs (AMD EPYC, AMD EPYC 9755).", "HSE06+D3(BJ) single point of a cluster on its slab, with the search for lower states, in the DFT code, 2 runs (53 atoms): 2,456 to 2,575 s each on 32 vCPUs (AMD EPYC).", "r²SCAN+rVV10 single points of a cluster lifted off its slab, with the search for lower states, in the DFT code, 2 runs (6 atoms): 774 to 2,540 s each on 8 vCPUs (AMD EPYC, AMD EPYC 9755)."]}